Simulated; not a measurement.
{"series": "Adsorption of ethyl compounds, EtX, on AlN(0001), with NH₂ on three in four of the top Al atoms and NH₃ on the rest", "what_changes": "the head group X", "about": "These values are gathered from the members' own records, and the series may have further members that aren't given here. A pair of members is compared in the methods that have both. The methods disagree on it if two put it in opposite orders, each by more than any stated margin, and it's otherwise too close to tell if one is within that margin. Signs are counted likewise. A percentage is null where the mean size is within the margin. Agreement between methods doesn't show that they're right.", "quantities": [{"quantity": "adsorption energy, in eV", "methods_and_checks": ["Plane-wave PAW DFT, with one adsorbate in a periodic slab's cell. A learned potential proposed the poses, r²SCAN+rVV10 relaxed the best, and the other functionals took its lowest structure, which they relaxed again on metals and left as it was elsewhere, so another form may be lower in them. Each value is for the lowest structure found in which the adsorbate stays whole, counted from the clean slab and the free adsorbate, and is negative for binding. A member that reacted in every start, or in effect in its lowest structure, is missing. Reactions weren't searched for and no barrier was calculated, so a member with no remark on a lower product may be only metastable too. Members can also differ in their cell, as each one's coverage shows, and unlike surfaces in their slab's thickness and in how fully they're ended."], "members": [{"member": "C2H6", "note": "1.0 per nm²; no bond to the surface; its class is unchecked against measurements", "r²SCAN+rVV10": -0.21, "rev-vdW-DF2": -0.18, "RPBE-D3": -0.23, "HSE06-D3": -0.22, "ωB97M-V": -0.23}, {"member": "EtOH", "note": "1.0 per nm²; hydrogen-bonded; its class is unchecked against measurements", "r²SCAN+rVV10": -0.48, "rev-vdW-DF2": -0.42, "RPBE-D3": -0.46, "HSE06-D3": -0.46, "ωB97M-V": -0.46}, {"member": "EtSH", "note": "1.0 per nm²; hydrogen-bonded; its class is unchecked against measurements", "r²SCAN+rVV10": -0.39, "rev-vdW-DF2": -0.35, "RPBE-D3": -0.41, "HSE06-D3": -0.42, "ωB97M-V": -0.4}], "agreement": {"margin": 0.05, "all methods": {"on_each_member's_sign": {"agree": 3, "disagree": 0}, "on_each_pair's_order": {"agree": 2, "disagree": 0, "too_close_to_tell": 1}}, "rev-vdW-DF2 against r²SCAN+rVV10": {"on_each_member's_sign": {"agree": 3, "disagree": 0}, "on_each_pair's_order": {"agree": 3, "disagree": 0}, "mean_difference": 0.0433, "mean_absolute_difference_as_percent_of_the_mean_size": 12.0, "mean_absolute_difference_in_changes_between_members_as_percent_of_their_mean_size": 11.1}, "RPBE-D3 against r²SCAN+rVV10": {"on_each_member's_sign": {"agree": 3, "disagree": 0}, "on_each_pair's_order": {"agree": 2, "disagree": 0, "too_close_to_tell": 1}, "mean_difference": -0.00667, "mean_absolute_difference_as_percent_of_the_mean_size": 5.6, "mean_absolute_difference_in_changes_between_members_as_percent_of_their_mean_size": 14.8}, "HSE06-D3 against r²SCAN+rVV10": {"on_each_member's_sign": {"agree": 3, "disagree": 0}, "on_each_pair's_order": {"agree": 2, "disagree": 0, "too_close_to_tell": 1}, "mean_difference": -0.00667, "mean_absolute_difference_as_percent_of_the_mean_size": 5.6, "mean_absolute_difference_in_changes_between_members_as_percent_of_their_mean_size": 18.5}, "ωB97M-V against r²SCAN+rVV10": {"on_each_member's_sign": {"agree": 3, "disagree": 0}, "on_each_pair's_order": {"agree": 3, "disagree": 0}, "mean_difference": -0.00333, "mean_absolute_difference_as_percent_of_the_mean_size": 4.6, "mean_absolute_difference_in_changes_between_members_as_percent_of_their_mean_size": 14.8}}}]}